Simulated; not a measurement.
{"material": "amorphous Mg₅₉Si₄₁ oxynitride with 10% N", "family": "silicate, aluminate and oxynitride glasses", "design": {"Al": 0, "Mg": 59, "Sr": 0, "La": 0, "Y": 0, "Sc": 0, "Ta": 0, "Ti": 0, "nitrogen": 10}, "nominal_atomic_percent": {"Mg": 25.18, "Si": 17.5, "O": 51.59, "N": 5.73}, "method": "One small cell of this glass, which a learned potential quenched from the melt. r²SCAN in the DFT code relaxed the atoms without spin, in a cell whose volume the potential had set, and HSE06 was run on the result. A gap lies between a cell's highest filled and lowest empty levels at Γ, so tail and defect states count. The formation energy is from the elements' crystals and O₂ and N₂ molecules, with no correction. The quench is many orders of magnitude faster than any real melt's, and the glass has no hydrogen or pores, so a deposited film may be denser or lighter. This composition may crystallise, unmix or lose nitrogen when it is really melted.", "check_against_measurements": "None of these values has been checked against measurements.", "atoms_in_the_cell": {"Mg": 20, "N": 4, "O": 40, "Si": 13}, "shows_crystalline_order": false, "formation_energy_ev_per_atom": -2.732, "r2scan_gap_ev": 3.126, "hse06_gap_ev": 4.019, "relaxation": {"converged": true, "steps": 6, "energy_change_ev": -0.075, "largest_force_left_ev_per_angstrom": 0.021}, "structure_from_the_learned_potential": {"cubic_cell_side_angstrom": 9.718, "positions_angstrom": {"Mg": [[7.83, 3.419, 0.067], [7.866, 1.236, 2.667], [0.575, 9.443, 2.623], [7.221, 4.239, 2.984], [7.318, 8.53, 0.926], [3.293, 1.264, 6.005], [4.516, 3.635, 8.984], [5.895, 7.262, 7.965], [2.807, 4.013, 4.146], [2.923, 1.725, 2.68], [0.8, 9.258, 6.079], [4.075, 8.82, 1.47], [2.664, 7.924, 3.809], [6.105, 6.667, 4.227], [0.258, 4.014, 2.376], [7.532, 9.463, 5.209], [9.608, 0.76, 9.349], [1.035, 3.414, 8.689], [5.962, 0.68, 7.933], [2.291, 7.861, 8.597]], "N": [[3.669, 6.901, 7.424], [6.181, 3.902, 4.718], [3.907, 2.26, 4.362], [3.888, 2.019, 0.809]], "O": [[2.72, 8.939, 5.851], [5.736, 7.322, 0.318], [8.81, 8.273, 6.237], [6.375, 1.98, 9.504], [5.837, 0.129, 1.55], [6.045, 5.745, 2.454], [1.603, 1.67, 9.328], [9.074, 2.968, 5.642], [6.476, 6.181, 6.238], [0.633, 7.67, 3.488], [1.337, 1.429, 6.02], [9.348, 0.683, 4.195], [6.552, 1.134, 4.21], [3.271, 9.261, 9.452], [1.214, 2.742, 3.646], [9.685, 4.563, 0.307], [2.117, 4.788, 2.363], [2.551, 4.425, 8.177], [2.513, 9.589, 2.666], [8.87, 6.973, 1.35], [2.597, 5.194, 5.573], [8.871, 0.104, 1.335], [4.043, 5.263, 0.595], [8.87, 5.377, 3.382], [7.531, 8.622, 8.594], [4.428, 7.514, 4.683], [3.398, 7.134, 2.171], [8.373, 2.983, 1.972], [6.373, 4.734, 9.707], [3.982, 1.557, 7.887], [5.822, 2.696, 2.413], [7.461, 1.122, 6.757], [5.327, 8.892, 6.788], [1.625, 6.554, 0.338], [4.76, 4.416, 7.092], [7.657, 7.845, 3.59], [9.033, 2.466, 8.356], [7.205, 3.781, 7.25], [9.207, 6.595, 8.444], [0.541, 8.917, 8.201]], "Si": [[4.066, 8.018, 6.183], [2.772, 5.889, 1.415], [5.613, 5.81, 0.916], [3.293, 5.274, 7.004], [5.504, 1.683, 1.139], [8.861, 8.091, 7.829], [6.187, 4.583, 6.242], [5.552, 2.428, 4.116], [0.397, 2.002, 4.845], [8.943, 6.953, 3.098], [0.004, 6.158, 0.196], [3.133, 1.158, 9.265], [8.184, 2.531, 6.951]]}}, "structure_relaxed_by_dft": {"cubic_cell_side_angstrom": 9.718, "positions_angstrom": {"Mg": [[7.813, 3.453, 0.029], [7.858, 1.252, 2.646], [0.573, 9.425, 2.605], [7.237, 4.246, 2.969], [7.328, 8.533, 0.938], [3.282, 1.264, 6.011], [4.501, 3.656, 8.998], [5.885, 7.253, 7.996], [2.765, 4.006, 4.164], [2.925, 1.699, 2.713], [0.809, 9.233, 6.065], [4.117, 8.796, 1.465], [2.668, 7.926, 3.811], [6.116, 6.623, 4.25], [0.257, 4.005, 2.367], [7.546, 9.499, 5.195], [9.606, 0.752, 9.327], [1.029, 3.423, 8.682], [5.925, 0.716, 7.916], [2.309, 7.862, 8.601]], "N": [[3.693, 6.876, 7.437], [6.2, 3.925, 4.714], [3.911, 2.275, 4.374], [3.861, 2.022, 0.836]], "O": [[2.727, 8.917, 5.864], [5.695, 7.362, 0.363], [8.798, 8.282, 6.236], [6.329, 2.031, 9.485], [5.858, 0.162, 1.535], [6.056, 5.752, 2.462], [1.596, 1.66, 9.302], [9.05, 2.943, 5.606], [6.463, 6.185, 6.274], [0.63, 7.666, 3.504], [1.328, 1.409, 5.999], [9.331, 0.669, 4.178], [6.551, 1.145, 4.197], [3.269, 9.268, 9.469], [1.191, 2.722, 3.633], [9.691, 4.567, 0.305], [2.106, 4.788, 2.366], [2.567, 4.402, 8.19], [2.507, 9.574, 2.666], [8.887, 6.987, 1.339], [2.589, 5.19, 5.587], [8.868, 0.112, 1.319], [4.052, 5.258, 0.615], [8.874, 5.362, 3.365], [7.545, 8.581, 8.608], [4.444, 7.509, 4.697], [3.409, 7.128, 2.188], [8.379, 2.985, 1.938], [6.393, 4.807, 9.691], [3.965, 1.558, 7.896], [5.847, 2.707, 2.4], [7.452, 1.125, 6.764], [5.309, 8.887, 6.826], [1.64, 6.563, 0.349], [4.758, 4.382, 7.086], [7.66, 7.829, 3.578], [9.035, 2.463, 8.339], [7.22, 3.794, 7.262], [9.248, 6.583, 8.425], [0.545, 8.909, 8.187]], "Si": [[4.074, 8.003, 6.193], [2.78, 5.891, 1.432], [5.612, 5.835, 0.929], [3.297, 5.255, 7.009], [5.485, 1.709, 1.133], [8.868, 8.076, 7.825], [6.189, 4.583, 6.247], [5.551, 2.452, 4.105], [0.383, 1.977, 4.828], [8.951, 6.939, 3.109], [0.021, 6.163, 0.195], [3.132, 1.162, 9.278], [8.183, 2.537, 6.932]]}}, "run_times": ["a learned potential's quench at 7 K/ps in LAMMPS, 4 melts to a run, 4 runs (396 to 403 atoms): 5,246 to 5,516 s each on 4 vCPUs (AMD EPYC).", "a learned potential's quench of 6 small cells in LAMMPS (80 atoms): 216 s on 4 vCPUs (AMD EPYC).", "r²SCAN relaxation, 6 runs (77 to 82 atoms): 23 to 71 s each on 16 vCPUs (Intel Xeon).", "r²SCAN single point, 6 runs (77 to 82 atoms): 8 to 14 s each on 16 vCPUs (Intel Xeon).", "HSE06 single point, 6 runs (77 to 82 atoms): 23 to 40 s each on 16 vCPUs (Intel Xeon)."]}